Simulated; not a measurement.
{"formula": "Ra2HfS4", "space_group": "I4/mmm", "property": "Bader charges", "method": {"name": "r²SCAN+rVV10, with Bader's analysis of the density", "program": "our DFT code", "known_error": "In our tests on over 100 crystals, our DFT code's and VASP's mean charges of an element differed by 0.01 e in the median, and by about 0.3 e at most, in perchlorates, where our DFT code's match a calculation with all the electrons."}, "notes": ["Sites are numbered by element in the order of the structure's list, and are given only where an element's atoms differ by 0.05 e or more.", "A Bader charge is not an oxidation state: in a salt it's usually smaller, and in an alloy it also counts how the atoms share the space.", "Our own script averages the atoms' charges, and gives any maximum of the density on a bond between two like atoms of a non-metal or metalloid to those atoms.", "The values leave out spin–orbit coupling.", "The remaining notes are on the crystal's structure and ground state.", "Rough estimates, from structures that learned potentials relaxed, put some other structures of this formula higher, and DFT didn't calculate them.", "Nearly all the compounds of Ra from which the hull is built are copies of like elements' compounds, so a missing competing phase is likelier than usual.", "The gap in r²SCAN+rVV10 is typically 20 to 30% too narrow, by our tests."], "structure": {"cell": {"a": 4.964, "c": 16.128}, "sites": [["Ra", "4e", 0, 0, 0.3573], ["Hf", "2a", 0, 0, 0], ["S", "4c", 0, 0.5, 0], ["S", "4e", 0, 0, 0.1592]], "relaxed_in": "r²SCAN+rVV10", "starting_structure": "a guess, made by putting other elements into another crystal's structure, with its cell estimated from like compounds, by learned potentials and a fit to DFT's volumes"}, "values": {"mean_charges_e": {"Ra": 1.55, "Hf": 2.25, "S": -1.34}, "charges_of_unlike_sites_e": {"S1": -1.3, "S2": -1.38}, "mean_basin_volumes_Å3": {"Ra": 31.3, "Hf": 11.8, "S": 31.1}}, "ground_state": {"method": "r²SCAN+rVV10", "program": "our DFT code", "energy_above_hull_meV_per_atom": 0, "magnetic_order": "none"}, "run_times": {"this_property": ["Our DFT code, r²SCAN+rVV10 single point with Bader charges (7 atoms, 243 k-points): 47 s on 4 vCPUs (Intel Xeon)."]}}